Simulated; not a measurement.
{"film": "amorphous InGaZnO₄ (cooled at 3 K/ps)", "defect": "an added N₂ molecule", "series": "N₂ molecules in amorphous InGaZnO₄ (cooled at 3 K/ps), from site to site", "method": "Plane-wave PAW DFT in our DFT code, at the one k-point (¼, ¼, ¼) and at the film's own fixed lattice. r²SCAN found the structures, with the middle of a smooth cutoff at 330 eV in the searches and then at 540 eV. HSE06, DD-PBE0 and HISS are single points at those structures, at 510 eV. DD-PBE0 has 1/ε∞ = 0.275 of exact exchange, by the film's calculated ε∞, and HISS is a double range-separated hybrid. An even number of electrons was relaxed without spin, and then tested for a lower magnetic state in r²SCAN, but not in the hybrids. \"HSE06, relaxed\" is no single point, but has each structure converged again in HSE06. At each charge DFT relaxed starting structures about the site. Where a first round of those gave a form of the wanted sort, with an even number of electrons, a learned potential proposed more. The lowest form of that sort was taken, which needn't be the lowest in the cell. Where hops were searched, it then settled, step by step, into any lower minimum that it reaches with its charge kept, either over less than 0.2 eV or, if that minimum is no hop away, by a way no higher than its lowest hop. The film wasn't annealed about it. Only whole, neutral N₂ was searched. The first starts lay within about 3.5 Å of the chosen O, and were followed wherever they relaxed to. No dispersion correction was added, which would lower a molecule's energy in the film. Its turning and rattling are treated as harmonic vibrations, which is crude in a wide void. A formation energy counts from the free molecule at rest. The edges are from a 2×2×2 mesh through Γ. Electrons that spread over more than a quarter of the atoms are the band's, and give no value. Atoms' charges and spins, lengths and harmonic wavenumbers are r²SCAN's, the last with all but the defect's own atoms held. A free energy adds the ideal gases, those atoms' modes and an O₂'s spin states, less the chosen O's three modes for each O of the film that those atoms include or replace, and no other change in the film's vibrations or edges. To see whether the glass itself had relaxed, each of r²SCAN's forms was undone and relaxed, which can miss a gain. A form one hop away wasn't, and may include one. It's the end of a hop that was recorded, and others may end lower. In, Ga and Zn count as bonded to O, F or N within 2.65, 2.35 and 2.5 Å, and to Cl within 0.35 more. Two anions are bonded within 2.1 Å, or 2.3 with Cl. A metal's count of O leaves out an added O₂. Its bond to O is broken or made if it passes that length by 0.15 Å on both sides. Coordinates are in Å from the middle of the defect's anions, or from the O that has most of a lone hole, as are a form's distances to the chosen site and to other forms. The film's change leaves out any atom that is added or taken out, with its bonds.", "film's_making": "The film is modelled by 8 cubic, periodic and stoichiometric cells of 168 atoms, with no surface and no hydrogen of their own. A learned potential cooled each from a melt, at 3 K/ps from 1,900 to 700 K, at no pressure. r²SCAN relaxed the cells to zero pressure, though a cube keeps a shear stress of about 1 GPa, and aged them: it put a vacancy (neutral, and +2) or a proton at each O, or a hydride beside each metal atom, relaxed, undid that and relaxed again, and kept any form that was over 0.04 eV lower with no O–O or metal–metal bond. A wider search can still find lower ones. A sputtered or ALD film isn't made so, and its structure may differ.", "known_errors": "At 30 sites of ten such defects in three compositions, r²SCAN's search was repeated with up to twice the starts and other random shakes. Of their 55 forms, 51 kept their energy within 0.05 eV. The other four differed by 0.3 to 0.5 eV (20 to 35% of r²SCAN's mean gap), two each way, so a search can miss a lower form. In cells four times as large, relaxed again in r²SCAN at the lower cutoff and with no new search, 55 formation energies moved by 0.13 eV, and 39 levels by 0.12 (root mean squares; both about 9% of that gap). Those of charged added O, of two holes and of two trapped electrons moved by up to 0.5. At the same structures, 16 r²SCAN levels differed in VASP by 0.04 eV, and 47 formation energies by 0.08 (root mean squares; 3 and 6% of that gap).", "lab_check": "No energy or level of this defect in an amorphous film was compared with a measurement, so those and their trends with composition are unchecked.", "cell": {"atoms": "In24 Ga24 Zn24 O96", "side_Å": 12.86, "film's_density_g/cm³": 5.88}, "site": "cell 1, site 96, an O that was chosen beside its cell's widest void", "cell's_gap_eV": {"r²SCAN": 1.43, "HSE06": 2.54, "DD-PBE0": 3.48, "HISS": 3.46, "HSE06, relaxed": 2.58}, "charges": [{"charge": "0", "starting_structures": "27", "it_is": "an N₂ molecule", "bonds": ["N–N at 1.095 Å"], "its_anions": [{"atom": "N", "its_metals_(and_how_many_O_each_has)": "In at 2.54 Å (5 O)", "Bader_charge_e": -0.1}, {"atom": "N", "its_metals_(and_how_many_O_each_has)": "none", "Bader_charge_e": -0.01}], "from_the_chosen_site_Å": 2.53, "film's_change": {"furthest_move": "O by 0.34 Å"}, "atoms_within_3.5_Å_xyz": "N 0.08 -0.54 -0.06; N -0.08 0.54 0.06; O -1.85 -1.02 -1.62; O 2.15 0.08 -1.60; O 0.43 0.54 2.70; O -2.46 0.51 1.27; Zn -1.25 -0.44 2.59; In 2.94 -0.21 0.37; Zn -1.77 0.76 -2.28; O -0.51 -2.21 1.97; Zn 0.66 2.29 1.84; In 0.30 -3.05 0.20; O 2.37 1.79 0.96; O -0.56 2.33 -2.05; In 1.45 1.87 -2.35; In -3.36 -0.64 -0.24; O 0.71 -2.73 -1.96; O 2.30 -2.49 0.76; O -0.88 3.19 1.07", "its_own_atoms'_wavenumbers_cm⁻¹": [2373, 253, 243, 215, 193, 158], "formation_energy_eV": {"r²SCAN": 1.14, "HSE06": 1.51, "DD-PBE0": 1.47, "HISS": 1.32, "HSE06, relaxed": 1.51}, "to_add_for_a_free_energy_eV": {"against": "1 bar of N₂", "100 °C": 0.62}}], "note_on_the_runs": "A run of rough relaxations has up to four, with the time of all and the steps of the longest.", "run_times": ["rough r²SCAN relaxations of a search, in our DFT code, 8 runs (168 to 170 atoms): 140 to 1,208 s each on 4 vCPUs (AMD EPYC, Intel Xeon).", "relaxations with a learned potential, and not DFT (170 atoms): 8 s on one shared H100.", "r²SCAN relaxation and single point, in our DFT code, 2 runs (168 to 170 atoms): 240 to 388 s each on 8 vCPUs (AMD EPYC, Intel Xeon).", "single points in HSE06, DD-PBE0, HISS, with the search for lower states, in our DFT code (170 atoms): 51 s on one H100.", "HSE06 relaxation and single point, in our DFT code (170 atoms): 24 s on one H100.", "r²SCAN force constants by finite differences, in our DFT code, 2 runs (168 to 170 atoms): 168 to 400 s each on 8 vCPUs (AMD EPYC).", "the molecule N₂ in each method, with its modes, in our DFT code (2 atoms): 189 s on 8 vCPUs (AMD EPYC).", "rough r²SCAN relaxations of a search, in our DFT code (168 atoms): 59 s on 8 vCPUs (AMD EPYC).", "single points in HSE06, DD-PBE0, HISS, with the search for lower states, in our DFT code (168 atoms): 66 s on one H200.", "HSE06 relaxation and single point, in our DFT code (168 atoms): 23 s on one H200.", "single points in r²SCAN, HSE06, DD-PBE0, HISS, with the search for lower states, in our DFT code (168 atoms): 127 s on one H200.", "single points in HSE06, with the search for lower states, in our DFT code (168 atoms): 34 s on one H200."]}